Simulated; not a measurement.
{"reaction": "SiHCl3 + BH3 → SiH2Cl2 + BH2Cl", "what": "Exchange of ligands in the gas: Cl on Si changes places with H on the B of BH3.", "about": "One reaction of two uncharged molecules in the gas. The first is a precursor for atomic layer or chemical vapour deposition, a fragment of one or the product of its earlier exchanges, and the other a co-reactant, etchant, by-product or radical that it may meet. Such reactions run where doses overlap, and are only analogues of those on a surface. The reaction was listed by rule, so the same pair may react faster in another way, and its molecules may never have been made. Each is taken as a monomer, though some, such as BH3 and many of Al's, dimerise. Formulas show which atoms are joined, and no multiple bonds.", "method": {"program": "PySCF 2.15.1, in Gaussian basis sets with density fitting. Elements beyond Kr have scalar-relativistic core potentials, and lighter ones no relativity.", "search": "The learned potential OrbMol-v2 searched each molecule's shapes, conformers and spins. It sought the path from random guesses with the bonds half made, and by drawing the free molecules together, and followed each saddle down on both sides. Isomers of one complex are taken to interconvert freely.", "structures": "The lowest few forms of each molecule and the lowest path's saddles were relaxed in ωB97X-D3(BJ), in def2-TZVP with def2-SVP on C and H. So were that path's intermediates, and the reactants' complex and the deepest one where the potential binds them by over 34 kJ/mol, in one whole spin. That functional also gave the harmonic vibrations (by finite differences), the dipoles, the Mayer bond orders and the Hirshfeld charges, whose free atoms are spherical, spin-restricted Hartree–Fock ones.", "energies": "Single points on those structures in def2-TZVPD, with no counterpoise correction. ωB97M-V is the main method, and each molecule has the spin that is lowest in it. Open shells are unrestricted, and so is a singlet saddle, pair's complex or molecule with a partly filled d shell, where ωB97X-D3(BJ) finds that lower. Those states were tested for stability only in that functional, from which the others start. The d⁰ molecules of Cr, Ru and Os were tested too, unless a doubt says otherwise, but are taken as open shells only where all four functionals prefer that by 8 kJ/mol or more, since exact exchange favours it. Other singlet molecules are restricted and untested. r²SCAN has no exact exchange, and usually puts barriers too low. Spin–orbit coupling is left out, but for the levels of free O, OH and halogen atoms, which are from separate first-order PBE0 runs in our DFT code.", "CCSD(T)": "On restricted Hartree–Fock orbitals with a frozen core, in def2-TZVPP, plus MP2's change on going to def2-QZVPP. It isn't extrapolated to a complete basis. Transition metals' outer s and p shells, and the d shells of Ga to Br and In to I, are correlated in these valence bases with no counterpoise correction, which overbinds their saddles and complexes (by up to 26 kJ/mol, or 39%, in a few tests in MP2).", "thermal_terms": "Ideal gases at 1 bar, of rigid rotors with unscaled harmonic vibrations, each in one conformer. The entropy of modes under about 100 cm⁻¹ is damped by Grimme's formula. All the methods share these terms.", "rates": "Transition-state theory from the free reactants over each saddle, with Eckart's tunnelling. That is in series with their meeting, as hard spheres 5 Å across, and with the products' parting, by detailed balance with such a meeting (or for a single product, with its falling apart at kT/h). They're forward rates, in the limit of high pressure, with any complex in a steady state. An error of 10 kJ/mol changes one eightfold at 300 °C. The shared entropies' error can be tenfold too, and isn't in the spread."}, "known_errors": ["Against measurements on small molecules, ωB97M-V missed three of our five marks. Its reaction enthalpies are off by 7 kJ/mol on average (8%) in 27 cases with no transition metal, which passed, and by 20 (24%) in 14 with one, which missed. Its 16 rates of abstraction are off threefold on average, which passed. Its 12 other rates are off twentyfold, and their changes between like cases by 106%, which missed. The worst are its only two of transition metals: Ti(NMe2)4 with NH3 is ten million times too slow, for no known reason, and Fe(CO)4 with H2, which changes spin, 20,000 times too fast. Its 20 activation energies are off by 7 kJ/mol (42%), which missed. In that order CCSD(T), which lacks that Ti case, is off by 6%, 16%, elevenfold, eightfold and 21%. Four more cases have no calculated rate. Nearly all the rates are of silanes and germanes, and none is of Mo, W, Ru, Rh or Ir, nor of an exchange between centres, a silylation, an addition to an oxo or a transfer of O.", "In 47 random cases with a rate, most of them small, a separate search from other random starts gave one over ten times higher in 1 (2%), by 300,000 times, and over ten times lower in 2.", "DFT refines only the potential's lowest saddle for a stage, unless that fails. "], "molecules": {"SiHCl3": {"spin": "singlet", "reacting_bonds": ["Si–Cl 2.03 Å, order 1.22"], "charges_e": ["Si +0.35"], "dipole_D": 0.83, "symmetry_number": 3}, "BH3": {"spin": "singlet", "reacting_bonds": ["B–H 1.20 Å, order 0.98"], "charges_e": ["B +0.18"], "dipole_D": 0.0, "symmetry_number": 6}, "SiH2Cl2": {"spin": "singlet", "reacting_bonds": ["Si–H 1.47 Å, order 0.94"], "charges_e": ["Si +0.35"], "dipole_D": 1.23, "symmetry_number": 2}, "BH2Cl": {"spin": "singlet", "reacting_bonds": ["B–Cl 1.74 Å, order 1.32"], "charges_e": ["B +0.17"], "dipole_D": 0.64, "symmetry_number": 2}}, "reaction_enthalpy_at_298_K_kJ_mol": {"ωB97M-V": -4.0, "PW6B95-D3(BJ)": -8.2, "PBE0-D3(BJ)": -8.4, "r²SCAN-D4": -6.8, "CCSD(T)": -5.5, "range": "4.4 kJ/mol, of values near zero", "signs": "agree"}, "of_which_zero_point_kJ_mol": 3.5, "reaction_entropy_at_298_K_J_mol_K": 18.9, "ωB97M-V_reaction_free_energy_at_1_bar_kJ_mol": {"100 °C": -11.1, "200 °C": -12.8, "300 °C": -14.4, "400 °C": -16.0}, "paths": [{"whole_spin": "singlet", "tries": 192, "path": "The lowest found. A lower one may exist.", "stages": [{"saddle_between": "the reactants' complex and the products' complex, by descents in DFT", "imaginary_mode_cm-1": "198i", "enthalpy_over_the_free_reactants_at_298_K_kJ_mol": {"ωB97M-V": 50.1, "PW6B95-D3(BJ)": 35.2, "PBE0-D3(BJ)": 29.0, "r²SCAN-D4": 35.0, "CCSD(T)": 61.2, "range": "32.2 kJ/mol, 76% of their mean size", "signs": "agree"}, "of_which_zero_point_kJ_mol": 13.7, "entropy_at_298_K_J_mol_K": -145.0, "parting": ["Si–Cl 2.26 Å, order 0.70", "B–H 1.25 Å, order 0.64"], "forming": ["Si–H 1.85 Å, order 0.31", "B–Cl 1.95 Å, order 0.73"], "other_bonds_between_the_two": ["Si–B 2.25 Å, order 0.30"], "charge_on_the_first_reactants_atoms_e": 0.11, "structure_Å": "Cl 0.00 0.00 0.00; Si 1.71 1.11 0.98; H 2.72 2.15 0.78; Cl 0.46 2.07 2.30; Cl 2.60 -0.47 1.89; B 1.26 0.87 -1.21; H 1.24 0.38 -2.30; H 1.04 2.05 -1.10; H 2.33 0.53 -0.66"}]}], "rates": {"°C": [100, 200, 300, 400], "log10_rate_constant_cm3_per_molecule_and_s": {"ωB97M-V": [-21.0, -19.3, -18.2, -17.4], "PW6B95-D3(BJ)": [-18.9, -17.7, -16.9, -16.3], "PBE0-D3(BJ)": [-18.0, -17.0, -16.3, -15.8], "r²SCAN-D4": [-18.9, -17.7, -16.9, -16.3], "CCSD(T)": [-22.6, -20.6, -19.3, -18.3], "range": [4.6, 3.6, 3.0, 2.5]}, "ωB97M-V_log10_chance_per_collision": [-11.8, -10.2, -9.1, -8.4], "ωB97M-V_limited_at_300_°C_by": "a saddle", "ωB97M-V_tunnelling_factor_at_the_highest_saddle": [1.0, 1.0, 1.0, 1.0]}, "run_times": ["search over shapes, conformers and spins, with the learned potential OrbMol-v2, 4 runs (4 to 5 atoms): 12 to 15 s each on 4 vCPUs (AMD EPYC, Intel Xeon).", "ωB97X-D3(BJ) relaxations and vibrations, and single points in four functionals, in PySCF (5 atoms): 83 s on 8 vCPUs (Intel Xeon).", "ωB97X-D3(BJ) relaxations and vibrations, and single points in four functionals, in PySCF, 3 runs (4 to 5 atoms): 14 to 66 s each on 4 vCPUs (AMD EPYC).", "search for a reaction's path, with the learned potential OrbMol-v2, 2 runs (9 atoms): 223 to 225 s each on 16 vCPUs (AMD EPYC, Intel Xeon).", "ωB97X-D3(BJ) saddle search and vibrations, and single points in four functionals, in PySCF (9 atoms): 560 s on 8 vCPUs (AMD EPYC).", "CCSD(T) in a triple-zeta basis, and MP2 in that and a quadruple-zeta one, in PySCF (9 atoms): 402 s on 8 vCPUs (AMD EPYC).", "CCSD(T) in a triple-zeta basis, and MP2 in that and a quadruple-zeta one, in PySCF, 4 runs (4 to 5 atoms): 5 to 143 s each on 4 vCPUs (AMD EPYC)."]}